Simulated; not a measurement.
{"formula": "TeSO4", "space_group": "Ima2", "property": "a calculation that gave no result", "of": {"calculation": "a switching path"}, "method": {"name": "a switching path, for the crystal as relaxed in r²SCAN", "program": "The DFT code for the ground state"}, "notes": ["The remaining notes are on the crystal's structure and ground state.", "The gap in r²SCAN is typically 20 to 30% too narrow, by our tests.", "With spin–orbit coupling a gap in r²SCAN is usually too narrow, so it needn't be nearer the real one than the gap without."], "structure": {"cell": {"a": 6.582, "b": 12.259, "c": 4.478}, "sites": [["Te", "4b", 0.25, 0.1373, 0], ["S", "4b", 0.25, 0.6253, 0.2722], ["O", "4b", 0.25, 0.2012, 0.6138], ["O", "4b", 0.25, 0.5056, 0.1798], ["O", "8c", 0.072, 0.636, 0.5011]], "relaxed_in": "r²SCAN", "starting_structure": "a guess, made by putting other elements into another crystal's structure, and relaxing or resizing it with learned potentials"}, "ground_state": {"method": "r²SCAN", "program": "dft", "energy_above_hull_meV_per_atom": 92, "magnetic_order": "none"}, "notes_on_the_results": {"notes": ["The polarisation would be the change from a reference, a non-polar structure halfway to the reversed crystal, and each near one that DFT was given couldn't be relaxed, or changed too far as it relaxed. The search went on to far references, which take a large shear, or a shift of over 1.2 Å for some atom or 0.56 Å as a root mean square, but any that DFT was given couldn't be relaxed, or changed too far as it relaxed. Of four far references that were found, DFT was given only the one that a learned potential, PET-OMat, chose after relaxing each itself. No value here is the potential's."]}, "run_times": {"this_calculation": ["r²SCAN relaxation, 3 runs (12 atoms): from 11 s (60 k-points, 2 steps) to 56 s (48 k-points, 24 steps) on 4 vCPUs (AMD EPYC), summing to 93 s.", "r²SCAN relaxation, 3 runs (12 atoms): from 6 s (72 k-points, 4 steps) to 7 s (144 k-points, 2 steps) on 16 vCPUs (AMD EPYC), summing to 20 s.", "The learned potential PET-OMat, screening of polarisation-switching paths (12 atoms, 4 paths): 33 s on 4 vCPUs (AMD EPYC).", "Together these used 14 vCPU-minutes."]}}